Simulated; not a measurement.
{"series": "Thermal ALD from Ru(EtCp)2 and AlH3(N(CH3)3)", "what_changes": "the film or its face", "about": "These values are gathered from the members' own records, and the series may have further members that aren't given here. A pair of members is compared in the methods that have both. The methods disagree on it if two put it in opposite orders, each by more than any stated margin, and it's otherwise too close to tell if one is within that margin. Signs are counted likewise. A percentage is null where the mean size is within the margin. Agreement between methods doesn't show that they're right.", "quantities": [{"quantity": "the width of the film's window of self-limited growth up to 400 °C, in K (25 for each temperature in it)", "methods_and_checks": ["Our own mean-field simulations of thermal ALD on one face of the film, every 25 °C from 50 to 650 °C, with rate constants from plane-wave DFT: rev-vdW-DF2's structures and vibrations, and each functional's single points. Doses are 10 Pa of the precursor for 2 s and 100 Pa of each co-reactant for 10 s. optB88-vdW is close kin to rev-vdW-DF2, and RPBE has no dispersion, which can give a molecule a false barrier to landing. The model has only the film's own surface and buries free carbon only where a quantity says so, so it can miss the decomposition that ends a real window. It assumes that by-products never return, so that an uphill cycle can run, that a dose of Si or B limits itself, and that just one layer of a compound film can react in a cycle, and mixes freely. It also assumes that H and a co-reactant's own species don't crowd the precursor's, though in DFT's layers they do. Many windows rest on that, so a note gives rev-vdW-DF2's value with shared crowding where it differs. Each cycle has its own list of steps, whose choice can change a carbon-bearing precursor's growth hundreds of times, and decide whether there is any. A full layer can jam, since a step's products need their whole size in it, which can give a false lack of growth. Growth can be very sensitive to those sizes: making one residue 7% smaller cut one cycle's a hundredfold, and giving fragments that differ only in H their own sizes, in place of one, moved some onsets by over 200 K, in several functionals alike. Growth counts as the film's where it's near its composition, the precursor doesn't go on depositing with its residues, and no one foreign solid stays favoured, with over one atom a nm² of its foreign elements on the face, through all the doses (in unlimited growth, the precursor's) of the last cycle, or of most of the last ones where they swing. One usually is after some dose, so a real film may be impure. Growth doesn't count as self-limited where a longer dose of the precursor, or of a co-reactant with Al or Zn, was found to raise the deposit steeply, to several layers. All four functionals put every checked deposition from a halide, a carbonyl or RuO4 too far uphill, by about half of its enthalpy's mean size, so a lack of growth, or etching, may be false even where they agree. This model missed our pass mark against published processes (70% of each outcome right, and temperatures within 50 K, better than guessing their median and 75% in order). So did an earlier version, whose cases guided its changes. It ran at its own doses, on flat faces, and is fitted to no case, but wasn't built blind to any. Growth counted, self-limited or not, at any temperature that the paper tried, unless one foreign solid stayed favoured. The figures are rev-vdW-DF2's. Its new cases are too few for a pass. Of 6 processes that grew the metal, it grew it in 3, but all of those are just old cases with one more dose. In 6 that grew an oxide or a nitride, it grew no metal, but nothing else either. For 7 precursors, its temperatures of decomposition were a mean 219 K from the published ones (42% of the absolute temperature; +162 K with its sign), or 120 K (23%; +40 K) if their carbon can become graphite, against 85 K for guessing their median. Many of the published ones are only upper bounds, and one is disputed. On the old cases, which are no test of the changes, it grew the metal in 19 of the 24 that did (RPBE in 4, and rev-vdW-DF2 in 2 if every adsorbate crowds every other), and wrongly in 3 of the 11 that didn't. It was off by 78 K (16%; +58 K) in 18 lowest reported temperatures of growth, against 47 K for guessing, and by 267 K (50%; +255 K) in 8 of decomposition, or 126 K (24%; +37 K) with graphite, against 86 K. Temperatures outside 50 to 650 °C count as those ends, and without graphite 9 of the 15 precursors didn't decompose below 650 °C. Most of the processes that grew the metal burn the ligands of Ru, Rh or Ir, and none confirms the model's growth from a chloride, or of a silicide or an aluminide. The model also missed our pass mark on published processes for Co, Cu, Ni, Pt, W and four nitrides, with no silicide or aluminide among them. They were listed beforehand, but the model was then changed after runs on closely related cycles, and a few weren't calculated. In rev-vdW-DF2 it grew the metal in 13 of 15 that did (7 if every adsorbate crowds every other, and 4 in RPBE), though two of those were only a Cu precursor's own decomposition. The count stayed at 13 until more of nitrogen's steps were added, which made it 14, but that came after these results had been seen, so the gain is no test. It grew the metal in just 2 of 12 more that had been set aside as poorer tests. It grew a conducting nitride in 2 of 10 that did, and only from 450 °C. Of 28 that gave an oxide, another nitride or nothing, it wrongly grew the conductor in 11 (4 with that crowding), and nothing in 14. With O₂ or O₃ as the only co-reactant, all 12 processes of Co, Cu, Ni and W really gave oxides, but it gave the metal in 7. It was off by a mean 122 K (23% of the absolute temperature; +89 K with its sign) in 11 lowest reported temperatures of growth, most of all on the nitrides, against 79 K for guessing their median. In 11 temperatures of decomposition, many only bounds and none on Cu or Ni, it was off by 264 K (51%; +264 K), or 135 K (26%; +84 K) with graphite, against 66 K. Those figures count as 650 °C the 2 that didn't grow below that, and the 7 that didn't decompose (1 with graphite)."], "members": [{"member": "RuAl(100)", "note": "Its outcome depends on steps whose tops weren't found. The precursor's carbon has no sink in the model's main runs, so any that stays shuts the face, and limits the growth by assumption. A lack of deposition by the precursor alone, or a window's upper end, is therefore no sign that it's stable. In the other limit, if its carbon can also become graphite with no barrier, which may be too easy, the precursor alone still stops up to 650 °C in rev-vdW-DF2. Other residues, or fragments that don't reach bare C, can still shut the face, so that is no sign of stability either.", "rev-vdW-DF2": 0.0, "r²SCAN+rVV10": 0.0, "optB88-vdW": 0.0, "RPBE": 0.0}, {"member": "RuAl(110)", "note": "The precursor's carbon has no sink in the model's main runs, so any that stays shuts the face, and limits the growth by assumption. A lack of deposition by the precursor alone, or a window's upper end, is therefore no sign that it's stable. In the other limit, if its carbon can also become graphite with no barrier, which may be too easy, the precursor alone first goes on depositing at 225 °C in rev-vdW-DF2. Only bare C atoms and chains become graphite, so any other fragments can jam the face, and delay that by over 100 K.", "rev-vdW-DF2": 0.0, "r²SCAN+rVV10": 0.0, "optB88-vdW": 0.0, "RPBE": 0.0}], "agreement": {"margin": 25.0, "all methods but RPBE": {"on_each_member's_sign": {"agree": 0, "disagree": 0, "too_close_to_tell": 2}, "on_each_pair's_order": {"agree": 0, "disagree": 0, "too_close_to_tell": 1}}, "all methods": {"on_each_member's_sign": {"agree": 0, "disagree": 0, "too_close_to_tell": 2}, "on_each_pair's_order": {"agree": 0, "disagree": 0, "too_close_to_tell": 1}}, "r²SCAN+rVV10 against rev-vdW-DF2": {"on_each_member's_sign": {"agree": 0, "disagree": 0, "too_close_to_tell": 2}, "on_each_pair's_order": {"agree": 0, "disagree": 0, "too_close_to_tell": 1}, "mean_difference": 0.0, "mean_absolute_difference_as_percent_of_the_mean_size": null, "mean_absolute_difference_in_changes_between_members_as_percent_of_their_mean_size": null}, "optB88-vdW against rev-vdW-DF2": {"on_each_member's_sign": {"agree": 0, "disagree": 0, "too_close_to_tell": 2}, "on_each_pair's_order": {"agree": 0, "disagree": 0, "too_close_to_tell": 1}, "mean_difference": 0.0, "mean_absolute_difference_as_percent_of_the_mean_size": null, "mean_absolute_difference_in_changes_between_members_as_percent_of_their_mean_size": null}, "RPBE against rev-vdW-DF2": {"on_each_member's_sign": {"agree": 0, "disagree": 0, "too_close_to_tell": 2}, "on_each_pair's_order": {"agree": 0, "disagree": 0, "too_close_to_tell": 1}, "mean_difference": 0.0, "mean_absolute_difference_as_percent_of_the_mean_size": null, "mean_absolute_difference_in_changes_between_members_as_percent_of_their_mean_size": null}}}]}